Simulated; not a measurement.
{"subject": "Diffusion of Ta along the coincidence interface of Ru(0001) with Ti-terminated TiN(111)", "series": ["Solutes and the host's own atoms diffusing along the coincidence interface of Ru(0001) with Ti-terminated TiN(111), in which the moving element changes", "Diffusion of Ta along interfaces of Ru (hcp), in which the liner or cap changes"], "method": "Plane-wave PAW r²SCAN, at a cutoff of 510 eV, with no spin–orbit coupling, zero-point energy, tunnelling or entropy. The periodic cell has 187 sites and one defect, 10.8 Å from its images. Its size is fixed, as are the atoms at its second interface, 12.9 Å away through the Ru and 9.5 Å on the other side. The perfect crystal's cell has 96 sites, and meshes that are about as dense. A learned potential proposed the defect's forms and the hops between them, some of several atoms at once, from 4.5 Å into the Ru, where heights are negative, to 1.0 Å beyond the interface. The guest wasn't tried on the sites of the TiN or inside that, where it may lie lower. An optimiser of ours then relaxed on r²SCAN's forces the forms that might be lowest, and the forms and saddles of the lowest routes, aiming at 0.03 eV/Å, on 4 k-points and with a Gaussian smearing of 0.25 eV. Those runs had no spin. It passed by those of the host's hops that the potential, corrected by the case's DFT results, put about 0.3 eV or more under their route's top. Hops in which atoms pass from site to site in a ring round the cell were left out. Each relaxed hop was traced from end to end, in steps that move no atom by more than about 1 Å, so a short one may have no points but its ends and its top. No frequencies were calculated. Each energy is a single point on 25 k-points, with a search for lower electronic states, extrapolated from a smearing of 0.15 eV. There the program solves a few k-points and interpolates to the rest, and the search's trials take a coarser mesh. The other methods are such single points on r²SCAN's deciding structures, on 25 k-points, scaled to their own volume of Ru: PBEsol (480 eV, lengths × 0.9954) and RPBE (480 eV, lengths × 1.0116). Lengths, charges and moments are r²SCAN's. A route is a chain of hops that carries Ta on without end, at least partly along the named direction, and its migration barrier is its highest point over that defect's lowest form. A guest and its vacancy or extra atom travel together, within about half the cell's width, so routes on which they part are left out. Each activation energy counts from the lowest state in its own cell, so where the interface binds the mover it can have a higher one than the crystal and still carry more. An activation energy adds the cost of forming that defect from the lowest state of Ta in the same cell, with the host's atoms taken from or given to the perfect crystal.", "known_errors": "In random cases without a gap, a second search, twice as hard and on another potential, changed the easiest direction's value by 0.03 eV on average (2% of the mean value), and by over 0.1 eV in 4 of 32, and the other direction's by 0.02 eV on average (1% of the mean value), and by over 0.1 eV in 3 of 32. In tests, mostly of metals' grain boundaries, a new search in a cell of about twice the area changed the easiest direction's value by 0.15 eV on average (8% of the mean value), and by over 0.1 eV in 7 of 12, and the other direction's by 0.13 eV on average (6% of the mean value), and by over 0.1 eV in 3 of 11. One ordered boundary or interface at 0 K isn't a real one, which is more disordered and has many routes.", "lab_check": "This sort missed its lab check, of activation energies along wires' interfaces. Differences between liners or caps were off by 0.39 eV, or 128% of their measured size. Real liners and caps are often amorphous, and ours are crystals.", "clean_interface": {"method": "r²SCAN", "surface_cells_of_wire_and_partner": [16, 13], "angle_between_their_shortest_lattice_vectors_deg": 13.9, "wire_strain_percent": 0, "partner_principal_strains_percent": [0.3, 0.3], "wire_thickness_A": 12.9, "partner_thickness_A": 9.5, "wire_atoms_in_a_full_layer": 16, "wire_atoms_added_at_the_interface": 0, "wires_outer_layers": [{"atoms": 16, "spacing_from_the_partners_first_layer_A": 2.24}], "pairs_across_the_interface": {"Ru-N": {"shortest_A": 3.45}, "Ru-Ti": {"shortest_A": 2.41, "within_3.67_A": {"pairs_per_nm2": 53.3, "mean_A": 2.99}}}, "work_of_separation_J_m2": 5.19, "work_of_parting_one_layer_within_the_wire_J_m2": 4.95, "found_by": "learned potentials' searches over translations and the number of the wire's atoms, with the lowest forms relaxed in r²SCAN. The orientation and termination were chosen, and the interface was kept sharp."}, "in_the_perfect_crystal": [{"defect": "Ta on a site", "searched": {"PET-MAD": {"starts": 5, "forms": 1}, "r²SCAN": {"forms": 1}}, "forms": [{"form": "A", "Ta": {"neighbours_A": {"Ru": [2.68, 2.68, 2.68, 2.68, 2.68, 2.68, 2.74, 2.74, 2.74, 2.74, 2.74, 2.74]}, "next_atom_beyond_those_A": 3.78, "Voronoi_volume_A3": 14.0, "from_the_nearest_Ru_site_A": 0.0, "Bader_charge_e": 1.4}, "over_the_lowest_form_eV": {"r²SCAN": 0.0}}], "lowest_form_over_the_lowest_state_of_Ta_here_eV": {"r²SCAN": 0.0, "PBEsol": 0.0, "RPBE": 0.0}}, {"defect": "Ta in place of Ru, with one Ru vacancy", "searched": {"PET-MAD": {"starts": 40, "forms": 14, "paths": 50}, "r²SCAN": {"forms": 7, "paths": 3, "further_tops_looked_at": 2}}, "forms": [{"form": "A", "Ta": {"neighbours_A": {"Ru": [2.63, 2.63, 2.66, 2.66, 2.73, 2.74, 2.74, 2.75, 2.75, 2.79, 2.79]}, "next_atom_beyond_those_A": 3.68, "Voronoi_volume_A3": 15.4, "from_the_nearest_Ru_site_A": 0.13, "Bader_charge_e": 1.39}, "emptiest_Ru_site_before_it_was_emptied": {"neighbours_A": {"Ru": [2.64, 2.64, 2.64, 2.64, 2.64, 2.64, 2.7, 2.7, 2.7, 2.7, 2.7, 2.7]}, "next_atom_beyond_those_A": 3.78, "Voronoi_volume_A3": 13.5}, "nearest_atom_to_that_site_now_A": 2.51, "Ta_to_that_A": 2.51, "over_the_lowest_form_eV": {"r²SCAN": 0.0}}, {"form": "B", "Ta": {"neighbours_A": {"Ru": [2.67, 2.67, 2.68, 2.69, 2.69, 2.71, 2.71, 2.73, 2.73, 2.74, 2.75, 2.75]}, "next_atom_beyond_those_A": 3.75, "Voronoi_volume_A3": 14.1, "from_the_nearest_Ru_site_A": 0.03, "Bader_charge_e": 1.41}, "emptiest_Ru_site_before_it_was_emptied": {"neighbours_A": {"Ru": [2.64, 2.64, 2.64, 2.64, 2.64, 2.64, 2.7, 2.7, 2.7, 2.7, 2.7, 2.7]}, "next_atom_beyond_those_A": 3.78, "Voronoi_volume_A3": 13.5}, "nearest_atom_to_that_site_now_A": 2.56, "Ta_to_that_A": 5.02, "over_the_lowest_form_eV": {"r²SCAN": 0.03}}, {"form": "C", "Ta": {"neighbours_A": {"Ru": [2.64, 2.64, 2.67, 2.68, 2.68, 2.71, 2.72, 2.72, 2.77, 2.79, 2.86]}, "next_atom_beyond_those_A": 3.66, "Voronoi_volume_A3": 15.4, "from_the_nearest_Ru_site_A": 0.12, "Bader_charge_e": 1.38}, "emptiest_Ru_site_before_it_was_emptied": {"neighbours_A": {"Ru": [2.64, 2.64, 2.64, 2.64, 2.64, 2.64, 2.7, 2.7, 2.7, 2.7, 2.7, 2.7]}, "next_atom_beyond_those_A": 3.78, "Voronoi_volume_A3": 13.5}, "nearest_atom_to_that_site_now_A": 2.59, "Ta_to_that_A": 2.59, "over_the_lowest_form_eV": {"r²SCAN": 0.07}}, {"form": "D", "Ta": {"neighbours_A": {"Ru": [2.67, 2.67, 2.67, 2.67, 2.68, 2.68, 2.73, 2.73, 2.74, 2.74, 2.76, 2.76]}, "next_atom_beyond_those_A": 3.77, "Voronoi_volume_A3": 14.0, "from_the_nearest_Ru_site_A": 0.0, "Bader_charge_e": 1.42}, "emptiest_Ru_site_before_it_was_emptied": {"neighbours_A": {"Ru": [2.64, 2.64, 2.64, 2.64, 2.64, 2.64, 2.7, 2.7, 2.7, 2.7, 2.7, 2.7]}, "next_atom_beyond_those_A": 3.78, "Voronoi_volume_A3": 13.5}, "nearest_atom_to_that_site_now_A": 2.61, "Ta_to_that_A": 5.41, "over_the_lowest_form_eV": {"r²SCAN": 0.09}}, {"form": "E", "Ta": {"neighbours_A": {"Ru": [2.67, 2.67, 2.68, 2.68, 2.68, 2.68, 2.73, 2.73, 2.74, 2.74, 2.75, 2.75]}, "next_atom_beyond_those_A": 3.77, "Voronoi_volume_A3": 14.0, "from_the_nearest_Ru_site_A": 0.0, "Bader_charge_e": 1.4}, "emptiest_Ru_site_before_it_was_emptied": {"neighbours_A": {"Ru": [2.64, 2.64, 2.64, 2.64, 2.64, 2.64, 2.7, 2.7, 2.7, 2.7, 2.7, 2.7]}, "next_atom_beyond_those_A": 3.78, "Voronoi_volume_A3": 13.5}, "nearest_atom_to_that_site_now_A": 2.61, "Ta_to_that_A": 4.68, "over_the_lowest_form_eV": {"r²SCAN": 0.14}}], "lowest_form_over_the_lowest_state_of_Ta_here_eV": {"r²SCAN": 2.72, "PBEsol": 2.93, "RPBE": 2.57}, "main_hops": [{"hop": 1, "between_forms": ["C", "C"], "atoms_that_move_A": [["Ta", 2.47]], "Ta_at_the_top": {"neighbours_A": {"Ru": [2.44, 2.48, 2.48, 2.52, 2.89, 2.89, 2.89, 2.89]}, "next_atom_beyond_those_A": 3.5, "Voronoi_volume_A3": 17.3, "Bader_charge_e": 1.38}, "top_over_its_two_ends_eV": {"r²SCAN": [1.54, 1.54]}, "top_over_the_lowest_form_eV": {"r²SCAN": 1.62}}, {"hop": 2, "between_forms": ["one that isn't listed", "C"], "atoms_that_move_A": [["Ru", 2.66]], "Ru_at_the_top": {"neighbours_A": {"Ru": [2.4, 2.45, 2.45, 2.54, 2.8, 2.8, 2.86, 2.86]}, "next_atom_beyond_those_A": 3.42, "Voronoi_volume_A3": 16.8, "Bader_charge_e": 0.07}, "top_over_the_lowest_form_eV": {"r²SCAN": 2.32}}, {"hop": 3, "between_forms": ["E", "C"], "atoms_that_move_A": [["Ru", 2.64]], "Ru_at_the_top": {"neighbours_A": {"Ru": [2.39, 2.44, 2.44, 2.55, 2.81, 2.81, 2.82, 2.82]}, "next_atom_beyond_those_A": 3.47, "Voronoi_volume_A3": 16.8, "Bader_charge_e": 0.07}, "top_over_its_two_ends_eV": {"r²SCAN": [2.23, 2.3]}, "top_over_the_lowest_form_eV": {"r²SCAN": 2.37}}], "lowest_route_in_any_direction": {"hops_in_a_repeat": 6, "repeat_A": 2.7, "highest_hop": 3, "migration_barrier_eV": {"r²SCAN": 2.37, "PBEsol": 2.44, "RPBE": 2.18}}}, {"defect": "Ta as an interstitial, or on a site beside an interstitial Ru atom", "not_calculated": "The learned potential put this defect's forms, and any routes that it found, over 1 eV above another's."}], "at_the_interface": [{"defect": "Ta on a site", "searched": {"PET-MAD": {"starts": 28, "forms": 12}, "r²SCAN": {"forms": 5}}, "forms": [{"form": "A", "Ta": {"height_A": -3.18, "neighbours_A": {"Ru": [2.61, 2.69, 2.7, 2.7, 2.7, 2.72, 2.72, 2.72, 2.73, 2.73, 2.74, 2.75]}, "next_atom_beyond_those_A": 3.73, "Voronoi_volume_A3": 14.1, "from_the_nearest_Ru_site_A": 0.07, "Bader_charge_e": 1.41}, "over_the_lowest_form_eV": {"r²SCAN": 0.0}}, {"form": "B", "Ta": {"height_A": -3.15, "neighbours_A": {"Ru": [2.66, 2.66, 2.66, 2.72, 2.72, 2.72, 2.72, 2.72, 2.73, 2.73, 2.73, 2.73]}, "next_atom_beyond_those_A": 3.76, "Voronoi_volume_A3": 14.1, "from_the_nearest_Ru_site_A": 0.07, "Bader_charge_e": 1.41}, "over_the_lowest_form_eV": {"r²SCAN": 0.02}}, {"form": "C", "Ta": {"height_A": -3.19, "neighbours_A": {"Ru": [2.65, 2.66, 2.7, 2.71, 2.71, 2.71, 2.72, 2.72, 2.73, 2.73, 2.74, 2.75]}, "next_atom_beyond_those_A": 3.64, "Voronoi_volume_A3": 14.1, "from_the_nearest_Ru_site_A": 0.06, "Bader_charge_e": 1.41}, "over_the_lowest_form_eV": {"r²SCAN": 0.03}}], "lowest_form_over_the_lowest_state_of_Ta_here_eV": {"r²SCAN": 0.0, "PBEsol": 0.0, "RPBE": 0.0}}, {"defect": "Ta in place of Ru, with one Ru vacancy", "searched": {"PET-MAD": {"starts": 292, "forms": 271, "paths": 640}, "r²SCAN": {"forms": 31, "paths": 18, "further_tops_looked_at": 2}}, "forms": [{"form": "A", "Ta": {"height_A": -3.05, "neighbours_A": {"Ru": [2.61, 2.64, 2.65, 2.66, 2.74, 2.75, 2.78, 2.78, 2.8, 2.82, 2.82]}, "next_atom_beyond_those_A": 3.48, "Voronoi_volume_A3": 15.6, "from_the_nearest_Ru_site_A": 0.23, "Bader_charge_e": 1.4}, "emptiest_Ru_site_before_it_was_emptied": {"height_A": -1.21, "neighbours_A": {"Ti": [2.41], "Ru": [2.59, 2.59, 2.63, 2.67, 2.67, 2.68, 2.68, 2.69, 2.75]}, "next_atom_beyond_those_A": 3.48, "Voronoi_volume_A3": 14.1}, "nearest_atom_to_that_site_now_A": 2.17, "Ta_to_that_A": 2.39, "over_the_lowest_form_eV": {"r²SCAN": 0.0}}, {"form": "B", "Ta": {"height_A": -3.17, "neighbours_A": {"Ru": [2.62, 2.69, 2.7, 2.71, 2.71, 2.72, 2.72, 2.72, 2.73, 2.73, 2.74, 2.75]}, "next_atom_beyond_those_A": 3.72, "Voronoi_volume_A3": 14.1, "from_the_nearest_Ru_site_A": 0.1, "Bader_charge_e": 1.41}, "emptiest_Ru_site_before_it_was_emptied": {"height_A": -1.21, "neighbours_A": {"Ti": [2.41], "Ru": [2.59, 2.59, 2.63, 2.67, 2.67, 2.68, 2.68, 2.69, 2.75]}, "next_atom_beyond_those_A": 3.48, "Voronoi_volume_A3": 14.1}, "nearest_atom_to_that_site_now_A": 2.18, "Ta_to_that_A": 5.86, "over_the_lowest_form_eV": {"r²SCAN": 0.03}}, {"form": "C", "Ta": {"height_A": -3.16, "neighbours_A": {"Ru": [2.54, 2.63, 2.64, 2.65, 2.7, 2.72, 2.73, 2.74, 2.77, 2.77, 2.81]}, "next_atom_beyond_those_A": 3.58, "Voronoi_volume_A3": 15.0, "from_the_nearest_Ru_site_A": 0.14, "Bader_charge_e": 1.39}, "emptiest_Ru_site_before_it_was_emptied": {"height_A": -1.21, "neighbours_A": {"Ti": [2.41], "Ru": [2.59, 2.59, 2.63, 2.67, 2.67, 2.68, 2.68, 2.69, 2.75]}, "next_atom_beyond_those_A": 3.48, "Voronoi_volume_A3": 14.1}, "nearest_atom_to_that_site_now_A": 2.17, "Ta_to_that_A": 2.5, "over_the_lowest_form_eV": {"r²SCAN": 0.06}}, {"form": "D", "Ta": {"height_A": -3.18, "neighbours_A": {"Ru": [2.63, 2.69, 2.69, 2.7, 2.71, 2.72, 2.72, 2.73, 2.73, 2.74, 2.74, 2.74]}, "next_atom_beyond_those_A": 3.73, "Voronoi_volume_A3": 14.1, "from_the_nearest_Ru_site_A": 0.1, "Bader_charge_e": 1.41}, "emptiest_Ru_site_before_it_was_emptied": {"height_A": -3.26, "neighbours_A": {"Ru": [2.59, 2.61, 2.62, 2.63, 2.64, 2.66, 2.69, 2.69, 2.7, 2.72, 2.72, 2.73]}, "next_atom_beyond_those_A": 3.71, "Voronoi_volume_A3": 13.4}, "nearest_atom_to_that_site_now_A": 2.26, "Ta_to_that_A": 4.6, "over_the_lowest_form_eV": {"r²SCAN": 0.72}}, {"form": "E", "Ta": {"height_A": -3.24, "neighbours_A": {"Ru": [2.55, 2.67, 2.68, 2.69, 2.69, 2.69, 2.73, 2.74, 2.74, 2.75, 2.8]}, "next_atom_beyond_those_A": 3.68, "Voronoi_volume_A3": 14.9, "from_the_nearest_Ru_site_A": 0.04, "Bader_charge_e": 1.38}, "emptiest_Ru_site_before_it_was_emptied": {"height_A": -3.3, "neighbours_A": {"Ru": [2.59, 2.6, 2.6, 2.62, 2.63, 2.67, 2.69, 2.69, 2.71, 2.72, 2.72, 2.73]}, "next_atom_beyond_those_A": 3.72, "Voronoi_volume_A3": 13.3}, "nearest_atom_to_that_site_now_A": 2.43, "Ta_to_that_A": 2.7, "over_the_lowest_form_eV": {"r²SCAN": 0.86}}, {"form": "F", "Ta": {"height_A": -3.18, "neighbours_A": {"Ru": [2.66, 2.68, 2.68, 2.68, 2.68, 2.7, 2.71, 2.78, 2.79, 2.81, 2.86]}, "next_atom_beyond_those_A": 3.46, "Voronoi_volume_A3": 15.6, "from_the_nearest_Ru_site_A": 0.19, "Bader_charge_e": 1.39}, "emptiest_Ru_site_before_it_was_emptied": {"height_A": -3.24, "neighbours_A": {"Ru": [2.63, 2.63, 2.63, 2.64, 2.64, 2.65, 2.69, 2.69, 2.71, 2.71, 2.72, 2.72]}, "next_atom_beyond_those_A": 3.71, "Voronoi_volume_A3": 13.5}, "nearest_atom_to_that_site_now_A": 2.46, "Ta_to_that_A": 2.51, "over_the_lowest_form_eV": {"r²SCAN": 0.92}}, {"form": "G", "Ta": {"height_A": -3.25, "neighbours_A": {"Ru": [2.54, 2.67, 2.67, 2.69, 2.69, 2.69, 2.7, 2.73, 2.77, 2.79, 2.8]}, "next_atom_beyond_those_A": 3.66, "Voronoi_volume_A3": 15.0, "from_the_nearest_Ru_site_A": 0.1, "Bader_charge_e": 1.37}, "emptiest_Ru_site_before_it_was_emptied": {"height_A": -3.26, "neighbours_A": {"Ru": [2.59, 2.61, 2.62, 2.63, 2.64, 2.66, 2.69, 2.69, 2.7, 2.72, 2.72, 2.73]}, "next_atom_beyond_those_A": 3.71, "Voronoi_volume_A3": 13.4}, "nearest_atom_to_that_site_now_A": 2.48, "Ta_to_that_A": 2.65, "over_the_lowest_form_eV": {"r²SCAN": 1.08}}], "lowest_form_over_the_lowest_state_of_Ta_here_eV": {"r²SCAN": 1.63, "PBEsol": 1.74, "RPBE": 1.53}, "main_hops": [{"hop": 1, "between_forms": ["G", "E"], "atoms_that_move_A": [["Ta", 2.62]], "Ta_at_the_top": {"height_A": -3.16, "neighbours_A": {"Ru": [2.4, 2.48, 2.52, 2.54, 2.8, 2.83, 2.93, 2.96]}, "next_atom_beyond_those_A": 3.31, "Voronoi_volume_A3": 17.2, "Bader_charge_e": 1.38}, "top_over_its_two_ends_eV": {"r²SCAN": [1.39, 1.61]}, "top_over_the_lowest_form_eV": {"r²SCAN": 2.47}}, {"hop": 2, "between_forms": ["one that isn't listed", "one that isn't listed"], "atoms_that_move_A": [["Ru", 2.74]], "Ru_at_the_top": {"height_A": -2.16, "neighbours_A": {"Ru": [2.44, 2.48, 2.51, 2.53]}, "next_atom_beyond_those_A": 2.79, "Voronoi_volume_A3": 16.9, "Bader_charge_e": -0.15}, "top_over_the_lowest_form_eV": {"r²SCAN": 2.54}}, {"hop": 3, "between_forms": ["one that isn't listed", "one that isn't listed"], "atoms_that_move_A": [["Ru", 2.51]], "Ru_at_the_top": {"height_A": -2.16, "neighbours_A": {"Ru": [2.46, 2.49, 2.52, 2.53]}, "next_atom_beyond_those_A": 2.85, "Voronoi_volume_A3": 17.1, "Bader_charge_e": -0.07}, "top_over_the_lowest_form_eV": {"r²SCAN": 2.58}}, {"hop": 4, "between_forms": ["F", "D"], "atoms_that_move_A": [["Ru", 2.59]], "Ru_at_the_top": {"height_A": -3.11, "neighbours_A": {"Ru": [2.42, 2.49, 2.52, 2.53, 2.7, 2.78, 2.86, 2.94, 2.95]}, "next_atom_beyond_those_A": 3.42, "Voronoi_volume_A3": 16.5, "Bader_charge_e": 0.05}, "top_over_its_two_ends_eV": {"r²SCAN": [1.67, 1.86]}, "top_over_the_lowest_form_eV": {"r²SCAN": 2.59}}], "lowest_route_along_[2-1-10]": {"hops_in_a_repeat": 30, "repeat_A": {"[2-1-10]": 10.82, "[01-10]": 0.0}, "highest_hop": 4, "migration_barrier_eV": {"r²SCAN": 2.59, "PBEsol": 2.8, "RPBE": 2.44}}, "lowest_route_along_[01-10]": {"hops_in_a_repeat": 30, "repeat_A": {"[2-1-10]": 5.41, "[01-10]": 9.37}, "highest_hop": 4, "migration_barrier_eV": {"r²SCAN": 2.59, "PBEsol": 2.8, "RPBE": 2.44}}}, {"defect": "Ta as an interstitial, or on a site beside an interstitial Ru atom", "not_calculated": "The learned potential put this defect's forms, and any routes that it found, over 1 eV above another's."}], "result": {"in the perfect crystal": {"carried_in_r²SCAN_by": "Ta in place of Ru, with one Ru vacancy", "activation_energy_eV": {"r²SCAN": 5.1, "PBEsol": 5.36, "RPBE": 4.75}}, "along [2-1-10]": {"carried_in_r²SCAN_by": "Ta in place of Ru, with one Ru vacancy", "activation_energy_eV": {"r²SCAN": 4.22, "PBEsol": 4.55, "RPBE": 3.98}}, "along [01-10]": {"carried_in_r²SCAN_by": "Ta in place of Ru, with one Ru vacancy", "activation_energy_eV": {"r²SCAN": 4.22, "PBEsol": 4.55, "RPBE": 3.98}}, "segregation_energy_eV_negative_if_bound": {"r²SCAN": -0.18, "PBEsol": -0.19, "RPBE": -0.16}, "easiest_top_over_the_lowest_state_in_the_perfect_crystal_eV": {"r²SCAN": 4.04, "PBEsol": 4.36, "RPBE": 3.81}, "easiest_direction_less_the_perfect_crystal_eV": {"r²SCAN": -0.88, "PBEsol": -0.81, "RPBE": -0.77}, "agreement": "The methods agree on the sign. In r²SCAN, PBEsol and RPBE the activation energy is lower along the interface. They span 0.11 eV, or 12% of the largest.", "with_the_segregation_energy_counted": {"about": "That difference plus the segregation energy is the change in the activation energy of the flux of Ta, while it's dilute and in equilibrium with the perfect crystal. A strongly bound one soon fills its sites, and then gains less.", "easiest_direction_less_the_perfect_crystal_eV": {"r²SCAN": -1.06, "PBEsol": -1.0, "RPBE": -0.93}, "agreement": "The methods agree on the sign. In r²SCAN, PBEsol and RPBE that flux has a lower activation energy along the interface. They span 0.13 eV, or 12% of the largest."}, "log10_rates": {"about": "The common logarithm of (kT/h) exp(−E/kT), per second, with that activation energy as E. The prefactor is assumed, and entropies and correlation are left out, so it may be off by a few powers of ten.", "at_100_C": {"easiest direction": {"r²SCAN": -44.1, "PBEsol": -48.6, "RPBE": -40.9, "spread": 7.7}, "perfect crystal": {"r²SCAN": -56.0, "PBEsol": -59.5, "RPBE": -51.3, "spread": 8.2}}, "at_400_C": {"easiest direction": {"r²SCAN": -18.4, "PBEsol": -20.9, "RPBE": -16.7, "spread": 4.2}, "perfect crystal": {"r²SCAN": -25.0, "PBEsol": -27.0, "RPBE": -22.4, "spread": 4.6}}}}, "structures": {"of": "Ta in place of Ru, with one Ru vacancy, at the interface, relaxed in r²SCAN", "cell_A": [[10.8172, 0.0, 0.0], [-5.4086, 9.368, 0.0], [5.4086, -3.1227, 22.3658]], "interface_at_z_A": 11.18, "symbols": "N N N N N N N N N N N N N Ti Ti Ti Ti Ti Ti Ti Ti Ti Ti Ti Ti Ti Ru Ru Ru Ru Ru Ru Ru Ru Ru Ru Ru Ru Ru Ru Ru Ru Ti Ti Ti Ti Ti Ti Ti Ti Ti Ti Ti Ti Ti N N N N N N N N N N N N N Ti Ti Ti Ti Ti Ti Ti Ti Ti Ti Ti Ti Ti N N N N N N N N N N N N N Ti Ti Ti Ti Ti Ti Ti Ti Ti Ti Ti Ti Ti Ru Ru Ru Ru Ru Ru Ru Ru Ru Ru Ru Ru Ru Ru Ru Ru Ru Ru Ru Ru Ru Ru Ru Ru Ru Ru Ru Ru Ru Ru Ru Ru Ru Ru Ru Ru Ru Ru Ru Ru Ru Ru Ru Ru Ru Ru Ru Ru Ru Ru Ru Ru Ru Ru Ru Ru Ru Ru Ru Ru Ru Ru Ru Ru Ru Ru Ru Ru Ru Ru Ru Ru Ru Ru Ru Ru Ru Ru Ta", "lowest_form_A": [[9.99, 3.34, 18.35], [12.06, 1.21, 18.32], [2.09, 4.08, 18.36], [14.12, -0.96, 18.36], [4.12, 1.94, 18.35], [5.0, 4.84, 18.37], [0.02, 6.22, 18.4], [6.19, -0.24, 18.4], [7.04, 2.65, 18.37], [7.91, 5.51, 18.37], [8.33, -2.35, 18.4], [9.15, 0.51, 18.36], [11.24, -1.65, 18.35], [8.7, 2.21, 19.55], [10.82, 0.04, 19.5], [11.66, 2.86, 19.5], [12.87, -2.19, 19.55], [2.87, 0.72, 19.5], [3.78, 3.61, 19.55], [9.57, 5.0, 19.54], [4.91, -1.5, 19.53], [5.77, 1.47, 19.54], [6.65, 4.33, 19.54], [1.76, 5.74, 19.53], [7.88, -0.61, 19.53], [4.61, 6.52, 19.54], [1.18, 5.91, 21.86], [5.34, -1.08, 21.86], [3.97, 1.2, 21.75], [2.53, 3.52, 21.76], [3.86, 5.81, 21.76], [8.02, -1.2, 21.86], [6.76, 1.18, 21.76], [5.32, 3.51, 21.74], [6.6, 5.89, 21.74], [10.68, -1.15, 21.75], [9.41, 1.17, 21.76], [8.02, 3.59, 21.74], [9.32, 6.0, 21.76], [13.42, -1.06, 21.76], [12.06, 1.21, 21.77], [10.7, 3.58, 21.75], [7.52, 7.24, 12.26], [9.51, 5.09, 12.29], [5.01, -1.4, 12.34], [0.74, 2.97, 12.32], [1.65, 5.82, 12.32], [7.92, -0.74, 12.34], [2.95, 0.84, 12.28], [3.74, 3.67, 12.3], [4.6, 6.47, 12.29], [10.82, -0.03, 12.08], [5.83, 1.5, 12.29], [6.65, 4.35, 12.3], [8.68, 2.17, 12.31], [-1.65, 6.76, 13.48], [0.39, 4.62, 13.49], [1.24, 7.47, 13.51], [2.46, 2.47, 13.44], [3.32, 5.34, 13.49], [9.61, -1.17, 13.44], [4.58, 0.28, 13.47], [5.39, 3.17, 13.47], [6.27, 6.04, 13.46], [12.48, -0.43, 13.39], [7.46, 0.96, 13.49], [8.3, 3.86, 13.47], [10.38, 1.68, 13.4], [7.91, 5.55, 14.67], [9.97, 3.4, 14.67], [-0.0, 6.27, 14.68], [12.04, 1.23, 14.61], [2.07, 4.12, 14.67], [2.91, 7.0, 14.69], [3.32, -0.93, 14.65], [4.14, 1.95, 14.67], [4.99, 4.85, 14.68], [11.24, -1.63, 14.63], [6.23, -0.22, 14.68], [7.05, 2.66, 14.68], [9.16, 0.51, 14.64], [9.56, 5.06, 15.92], [11.64, 2.9, 15.89], [1.66, 5.79, 15.93], [2.9, 0.74, 15.89], [3.74, 3.63, 15.91], [4.58, 6.52, 15.92], [4.98, -1.42, 15.93], [5.8, 1.46, 15.92], [6.65, 4.35, 15.92], [12.9, -2.14, 15.9], [7.9, -0.7, 15.93], [8.72, 2.17, 15.9], [10.82, 0.02, 15.88], [8.31, 3.84, 17.16], [10.39, 1.68, 17.15], [0.41, 4.57, 17.17], [12.48, -0.46, 17.14], [2.48, 2.42, 17.15], [3.33, 5.31, 17.16], [9.15, 6.73, 17.16], [4.56, 0.25, 17.17], [5.38, 3.14, 17.16], [6.25, 6.03, 17.15], [6.65, -1.91, 17.2], [7.47, 0.97, 17.16], [9.56, -1.18, 17.16], [10.68, 0.43, 1.6], [9.36, 2.77, 1.56], [8.01, 5.09, 1.53], [6.64, 7.44, 1.56], [2.59, 0.39, 1.58], [1.27, 2.77, 1.58], [-0.08, 5.09, 1.54], [-1.46, 7.41, 1.54], [5.28, 0.39, 1.53], [3.95, 2.75, 1.55], [2.61, 5.12, 1.53], [1.24, 7.44, 1.52], [7.98, 0.42, 1.54], [6.64, 2.75, 1.52], [5.3, 5.11, 1.52], [3.94, 7.47, 1.54], [9.34, -0.38, 3.68], [8.0, 1.97, 3.65], [6.65, 4.3, 3.65], [5.29, 6.65, 3.65], [1.24, -0.39, 3.66], [-0.12, 1.98, 3.67], [-1.46, 4.31, 3.65], [-2.82, 6.64, 3.65], [3.96, -0.4, 3.66], [2.61, 1.96, 3.68], [1.25, 4.32, 3.66], [-0.1, 6.64, 3.65], [6.65, -0.39, 3.64], [5.3, 1.95, 3.65], [3.95, 4.3, 3.65], [2.59, 6.65, 3.64], [8.0, 0.39, 5.83], [6.66, 2.74, 5.82], [5.3, 5.06, 5.82], [3.93, 7.41, 5.82], [10.7, 0.4, 5.78], [9.35, 2.74, 5.83], [8.0, 5.07, 5.82], [6.63, 7.4, 5.82], [2.6, 0.38, 5.78], [1.25, 2.73, 5.8], [-0.11, 5.07, 5.83], [-1.47, 7.4, 5.83], [5.31, 0.38, 5.83], [3.96, 2.72, 5.82], [2.6, 5.07, 5.83], [1.25, 7.42, 5.83], [8.02, 1.98, 7.96], [6.64, 4.28, 7.97], [5.28, 6.58, 7.95], [12.05, -0.41, 7.87], [10.71, 1.94, 7.91], [9.34, 4.3, 7.94], [7.97, 6.63, 7.93], [3.95, -0.42, 7.92], [2.6, 1.9, 7.91], [1.24, 4.26, 7.93], [-0.12, 6.62, 7.94], [6.65, -0.41, 7.95], [5.32, 1.93, 7.93], [3.94, 4.25, 7.94], [2.57, 6.59, 7.95], [7.93, 0.42, 10.17], [6.69, 2.73, 10.11], [5.25, 5.0, 10.1], [3.85, 7.36, 10.16], [9.44, 2.76, 10.08], [7.96, 5.1, 10.1], [6.49, 7.47, 10.05], [2.52, 0.28, 9.98], [1.27, 2.62, 10.01], [-0.07, 5.08, 10.07], [-1.47, 7.38, 10.07], [5.27, 0.3, 10.06], [3.97, 2.62, 10.08], [2.56, 4.95, 10.08], [1.21, 7.41, 10.07], [9.43, -0.37, 8.13]], "top_of_the_easiest_route_A": [[9.99, 3.34, 18.35], [12.06, 1.21, 18.32], [2.09, 4.08, 18.36], [14.12, -0.96, 18.36], [4.12, 1.94, 18.35], [5.0, 4.84, 18.37], [0.02, 6.22, 18.4], [6.19, -0.24, 18.4], [7.04, 2.65, 18.37], [7.91, 5.51, 18.37], [8.33, -2.35, 18.4], [9.15, 0.51, 18.36], [11.24, -1.65, 18.35], [8.7, 2.21, 19.55], [10.82, 0.04, 19.5], [11.66, 2.86, 19.5], [12.87, -2.19, 19.55], [2.87, 0.72, 19.5], [3.78, 3.61, 19.55], [9.57, 5.0, 19.54], [4.91, -1.5, 19.53], [5.77, 1.47, 19.54], [6.65, 4.33, 19.54], [1.76, 5.74, 19.53], [7.88, -0.61, 19.53], [4.61, 6.52, 19.54], [1.18, 5.91, 21.86], [5.34, -1.08, 21.86], [3.97, 1.2, 21.75], [2.53, 3.52, 21.76], [3.86, 5.81, 21.76], [8.02, -1.2, 21.86], [6.76, 1.18, 21.76], [5.32, 3.51, 21.74], [6.6, 5.89, 21.74], [10.68, -1.15, 21.75], [9.41, 1.17, 21.76], [8.02, 3.59, 21.74], [9.32, 6.0, 21.76], [13.42, -1.06, 21.76], [12.06, 1.21, 21.77], [10.7, 3.58, 21.75], [7.54, 7.18, 12.3], [9.55, 5.03, 12.28], [5.05, -1.47, 12.28], [0.84, 2.88, 12.13], [1.67, 5.79, 12.37], [7.93, -0.75, 12.33], [3.04, 0.73, 12.32], [3.8, 3.64, 12.35], [4.63, 6.46, 12.28], [10.88, -0.1, 12.3], [5.88, 1.46, 12.29], [6.69, 4.32, 12.32], [8.75, 2.11, 12.28], [-1.62, 6.71, 13.48], [0.43, 4.53, 13.44], [1.27, 7.46, 13.51], [2.51, 2.41, 13.42], [3.34, 5.31, 13.52], [9.6, -1.21, 13.48], [4.64, 0.23, 13.48], [5.43, 3.13, 13.48], [6.28, 6.0, 13.48], [12.55, -0.49, 13.45], [7.5, 0.93, 13.49], [8.34, 3.8, 13.46], [10.44, 1.65, 13.41], [7.94, 5.5, 14.68], [10.01, 3.34, 14.64], [0.02, 6.24, 14.68], [12.09, 1.2, 14.62], [2.09, 4.07, 14.66], [2.94, 6.98, 14.69], [3.36, -0.98, 14.67], [4.19, 1.92, 14.68], [5.01, 4.82, 14.69], [11.26, -1.68, 14.68], [6.25, -0.25, 14.68], [7.08, 2.63, 14.68], [9.18, 0.48, 14.66], [9.59, 5.03, 15.91], [11.66, 2.88, 15.89], [1.68, 5.76, 15.93], [2.92, 0.72, 15.9], [3.75, 3.61, 15.91], [4.6, 6.5, 15.93], [5.01, -1.45, 15.93], [5.83, 1.44, 15.93], [6.67, 4.32, 15.92], [12.92, -2.17, 15.91], [7.92, -0.71, 15.94], [8.75, 2.16, 15.91], [10.84, 0.0, 15.9], [8.33, 3.83, 17.16], [10.4, 1.68, 17.14], [0.42, 4.56, 17.16], [12.49, -0.47, 17.15], [2.49, 2.41, 17.15], [3.34, 5.3, 17.16], [9.16, 6.72, 17.16], [4.57, 0.24, 17.17], [5.4, 3.14, 17.16], [6.26, 6.02, 17.16], [6.66, -1.92, 17.2], [7.48, 0.97, 17.16], [9.57, -1.19, 17.17], [10.66, 0.46, 1.59], [9.34, 2.79, 1.56], [7.99, 5.11, 1.53], [6.61, 7.46, 1.55], [2.57, 0.41, 1.58], [1.25, 2.8, 1.59], [-0.1, 5.12, 1.56], [-1.48, 7.43, 1.53], [5.26, 0.41, 1.53], [3.93, 2.76, 1.55], [2.59, 5.14, 1.53], [1.22, 7.46, 1.52], [7.95, 0.45, 1.54], [6.62, 2.77, 1.52], [5.28, 5.14, 1.52], [3.91, 7.49, 1.53], [9.29, -0.33, 3.64], [7.95, 2.01, 3.65], [6.62, 4.35, 3.63], [5.25, 6.69, 3.66], [1.19, -0.34, 3.65], [-0.15, 2.02, 3.68], [-1.49, 4.37, 3.66], [-2.86, 6.68, 3.64], [3.91, -0.35, 3.65], [2.56, 2.0, 3.68], [1.22, 4.36, 3.67], [-0.14, 6.69, 3.67], [6.6, -0.35, 3.66], [5.26, 1.99, 3.65], [3.93, 4.34, 3.61], [2.54, 6.69, 3.65], [7.94, 0.47, 5.82], [6.58, 2.81, 5.8], [5.24, 5.12, 5.8], [3.84, 7.51, 5.76], [10.62, 0.44, 5.78], [9.28, 2.83, 5.8], [7.93, 5.16, 5.82], [6.57, 7.48, 5.79], [2.52, 0.43, 5.77], [1.17, 2.83, 5.8], [-0.12, 5.16, 5.87], [-1.57, 7.5, 5.81], [5.23, 0.45, 5.82], [3.9, 2.79, 5.8], [2.56, 5.14, 5.75], [1.21, 7.44, 5.87], [9.26, -0.26, 7.94], [7.93, 2.07, 7.92], [6.6, 4.37, 7.97], [11.93, -0.3, 7.9], [10.58, 2.03, 7.84], [9.27, 4.41, 7.93], [7.86, 6.73, 7.94], [3.8, -0.28, 7.93], [2.53, 2.0, 7.85], [1.67, 5.54, 8.08], [-0.36, 6.83, 7.96], [6.58, -0.29, 7.94], [5.24, 2.01, 7.94], [3.86, 4.28, 7.94], [7.87, 0.52, 10.06], [6.61, 2.81, 10.11], [5.22, 5.07, 10.15], [3.7, 7.53, 10.13], [10.57, 0.6, 10.01], [9.35, 2.92, 10.06], [7.9, 5.22, 10.1], [6.43, 7.52, 10.12], [2.36, 0.54, 10.03], [1.15, 3.09, 9.62], [-0.14, 5.24, 10.06], [-1.69, 7.61, 10.11], [5.21, 0.41, 10.06], [3.84, 2.68, 10.07], [2.65, 5.07, 10.32], [1.18, 7.49, 10.0], [5.04, 6.7, 8.0]]}, "run_times": ["search for forms and paths on the learned potential PET-MAD, 15 runs (95 to 187 atoms): 2 to 4,770 s each on 8 vCPUs (AMD EPYC).", "search for forms and paths on the learned potential PET-MAD, 2 runs (186 to 188 atoms): 5,985 to 9,883 s each on 16 vCPUs (AMD EPYC).", "r²SCAN relaxations of forms, paths and saddles in the DFT code, 52 runs (186 to 187 atoms): 319 to 3,603 s each on 16 vCPUs (AMD EPYC, Intel Xeon).", "r²SCAN single point, with a search for lower electronic states, in the DFT code, 2 runs (187 atoms): 1,564 to 1,729 s each on 16 vCPUs (AMD EPYC, Intel Xeon).", "r²SCAN single point, with a search for lower electronic states, in the DFT code, in which at least one calculation stopped for want of memory: 258 s on 16 vCPUs (Intel Xeon).", "r²SCAN single point, with a search for lower electronic states, in the DFT code, 12 runs (186 to 187 atoms): 76 to 125 s each on one H100.", "PBEsol stresses of the perfect crystal, for its lattice, in the DFT code (2 atoms): 13 s on 16 vCPUs (AMD EPYC).", "PBEsol single point, with a search for lower electronic states, in the DFT code, 6 runs (186 to 187 atoms): 43 to 75 s each on one H100.", "RPBE stresses of the perfect crystal, for its lattice, in the DFT code (2 atoms): 13 s on 16 vCPUs (AMD EPYC).", "RPBE single point, with a search for lower electronic states, in the DFT code, 6 runs (186 to 187 atoms): 44 to 79 s each on one H100.", "r²SCAN single point, with a search for lower electronic states, in the DFT code (187 atoms): 119 s on one H200.", "PBEsol single point, with a search for lower electronic states, in the DFT code (187 atoms): 71 s on one H200.", "RPBE single point, with a search for lower electronic states, in the DFT code (187 atoms): 74 s on one H200.", "r²SCAN relaxations of forms, paths and saddles in the DFT code, 10 runs (95 to 96 atoms): 259 to 1,581 s each on 8 vCPUs (AMD EPYC, Intel Xeon).", "r²SCAN single point, with a search for lower electronic states, in the DFT code, 10 runs (95 to 96 atoms): 584 to 1,630 s each on 8 vCPUs (AMD EPYC, AMD EPYC 9755, Intel Xeon).", "PBEsol single point, with a search for lower electronic states, in the DFT code, 6 runs (95 to 96 atoms): 355 to 808 s each on 8 vCPUs (AMD EPYC, AMD EPYC 9755).", "RPBE single point, with a search for lower electronic states, in the DFT code, 6 runs (95 to 96 atoms): 338 to 852 s each on 8 vCPUs (AMD EPYC, AMD EPYC 9755)."]}